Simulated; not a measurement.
{"reaction": "TaH3Cp2 + CH3SH → TaH3(CH3S)Cp + CpH", "what": "Protolysis in the gas: the CH3S of CH3SH takes the place of Cp on Ta, and that leaves with its H.", "abbreviations": {"CpH": "cyclopentadiene, C5H6", "Cp": "cyclopentadienyl, C5H5"}, "about": "One reaction of two uncharged molecules in the gas. The first is a precursor for atomic layer or chemical vapour deposition, a fragment of one or the product of its earlier exchanges, and the other a co-reactant, etchant, by-product or radical that it may meet. Such reactions run where doses overlap, and are only analogues of those on a surface. The reaction was listed by rule, so the same pair may react faster in another way, and its molecules may never have been made. Each is taken as a monomer, though some, such as BH3 and many of Al's, dimerise. Formulas show which atoms are joined, and no multiple bonds.", "method": {"program": "PySCF 2.15.1, in Gaussian basis sets with density fitting. Elements beyond Kr have scalar-relativistic core potentials, and lighter ones no relativity.", "search": "The learned potential OrbMol-v2 searched each molecule's shapes, conformers and spins. It sought the path from random guesses with the bonds half made, and by drawing the free molecules together, and followed each saddle down on both sides. Isomers of one complex are taken to interconvert freely.", "structures": "The lowest few forms of each molecule and the lowest path's saddles were relaxed in ωB97X-D3(BJ), in def2-TZVP with def2-SVP on C and H. So were that path's intermediates, and the reactants' complex and the deepest one where the potential binds them by over 34 kJ/mol, in one whole spin. That functional also gave the harmonic vibrations (by finite differences), the dipoles, the Mayer bond orders and the Hirshfeld charges, whose free atoms are spherical, spin-restricted Hartree–Fock ones.", "energies": "Single points on those structures in def2-TZVPD, with no counterpoise correction. ωB97M-V is the main method, and each molecule has the spin that is lowest in it. Open shells are unrestricted, and so is a singlet saddle, pair's complex or molecule with a partly filled d shell, where ωB97X-D3(BJ) finds that lower. Those states were tested for stability only in that functional, from which the others start. The d⁰ molecules of Cr, Ru and Os were tested too, unless a doubt says otherwise, but are taken as open shells only where all four functionals prefer that by 8 kJ/mol or more, since exact exchange favours it. Other singlet molecules are restricted and untested. r²SCAN has no exact exchange, and usually puts barriers too low. Spin–orbit coupling is left out, but for the levels of free O, OH and halogen atoms, which are from separate first-order PBE0 runs in our DFT code.", "thermal_terms": "Ideal gases at 1 bar, of rigid rotors with unscaled harmonic vibrations, each in one conformer. The entropy of modes under about 100 cm⁻¹ is damped by Grimme's formula. All the methods share these terms.", "rates": "Transition-state theory from the free reactants over each saddle, with Eckart's tunnelling. That is in series with their meeting, as hard spheres 5 Å across, and with the products' parting, by detailed balance with such a meeting (or for a single product, with its falling apart at kT/h). They're forward rates, in the limit of high pressure, with any complex in a steady state. An error of 10 kJ/mol changes one eightfold at 300 °C. The shared entropies' error can be tenfold too, and isn't in the spread."}, "known_errors": ["Against measurements on small molecules, ωB97M-V missed three of our five marks. Its reaction enthalpies are off by 7 kJ/mol on average (8%) in 27 cases with no transition metal, which passed, and by 20 (24%) in 14 with one, which missed. Its 16 rates of abstraction are off threefold on average, which passed. Its 12 other rates are off twentyfold, and their changes between like cases by 106%, which missed. The worst are its only two of transition metals: Ti(NMe2)4 with NH3 is ten million times too slow, for no known reason, and Fe(CO)4 with H2, which changes spin, 20,000 times too fast. Its 20 activation energies are off by 7 kJ/mol (42%), which missed. In that order CCSD(T), which lacks that Ti case, is off by 6%, 16%, elevenfold, eightfold and 21%. Four more cases have no calculated rate. Nearly all the rates are of silanes and germanes, and none is of Mo, W, Ru, Rh or Ir, nor of an exchange between centres, a silylation, an addition to an oxo or a transfer of O.", "In 47 random cases with a rate, most of them small, a separate search from other random starts gave one over ten times higher in 1 (2%), by 300,000 times, and over ten times lower in 2.", "DFT refines only the potential's lowest saddle for a stage, unless that fails. "], "molecules": {"TaH3Cp2": {"spin": "singlet", "reacting_bonds": ["Ta–C 2.38 Å, order 0.42; summed over that group's 5 donor atoms, 2.00"], "charges_e": ["Ta +0.25"], "dipole_D": 2.84, "symmetry_number": 2}, "CH3SH": {"spin": "singlet", "reacting_bonds": ["H–S 1.34 Å, order 0.98"], "dipole_D": 1.59, "symmetry_number": 1}, "TaH3(CH3S)Cp": {"spin": "singlet", "reacting_bonds": ["Ta–S 2.34 Å, order 1.15"], "charges_e": ["Ta +0.28"], "dipole_D": 1.61, "symmetry_number": 1}, "CpH": {"spin": "singlet", "reacting_bonds": ["H–C 1.11 Å, order 0.92"], "dipole_D": 0.49, "symmetry_number": 2}}, "reaction_enthalpy_at_298_K_kJ_mol": {"ωB97M-V": 111.5, "PW6B95-D3(BJ)": 116.2, "PBE0-D3(BJ)": 111.2, "r²SCAN-D4": 101.9, "range": "14.3 kJ/mol, 13% of their mean size", "signs": "agree"}, "of_which_zero_point_kJ_mol": -0.1, "reaction_entropy_at_298_K_J_mol_K": 18.0, "ωB97M-V_reaction_free_energy_at_1_bar_kJ_mol": {"100 °C": 104.8, "200 °C": 103.0, "300 °C": 101.2, "400 °C": 99.5}, "paths": [{"whole_spin": "singlet", "tries": 160, "path": "The lowest found. A lower one may exist.", "stages": [{"saddle_between": "the reactants' complex and the products' complex, by descents on the potential, whose saddle is like this one", "imaginary_mode_cm-1": "863i", "enthalpy_over_the_free_reactants_at_298_K_kJ_mol": {"ωB97M-V": 176.8, "PW6B95-D3(BJ)": 167.0, "PBE0-D3(BJ)": 150.4, "r²SCAN-D4": 142.9, "range": "33.9 kJ/mol, 21% of their mean size", "signs": "agree"}, "of_which_zero_point_kJ_mol": -6.7, "entropy_at_298_K_J_mol_K": -156.9, "parting": ["Ta–C 2.57 Å, order 0.32; summed over that group's 5 donor atoms, 0.69", "H–S 1.70 Å, order 0.41"], "forming": ["Ta–S 2.54 Å, order 0.76", "H–C 1.33 Å, order 0.49"], "charge_on_the_first_reactants_atoms_e": 0.0, "structure_Å": "Ta 0.00 0.00 0.00; C -0.83 2.33 0.70; H -0.45 2.65 -0.27; C -2.12 1.70 0.93; H -2.83 1.39 0.16; C -2.34 1.67 2.29; H -3.22 1.26 2.80; C -1.16 2.19 2.96; H -1.13 2.51 4.01; C -0.29 2.69 1.93; H 0.67 3.17 2.09; C -0.47 -1.47 -1.80; H -1.21 -1.23 -2.56; C -0.71 -2.17 -0.58; H -1.68 -2.53 -0.23; C 0.53 -2.32 0.09; H 0.69 -2.83 1.04; C 1.53 -1.69 -0.69; H 2.59 -1.63 -0.44; C 0.91 -1.16 -1.86; H 1.42 -0.65 -2.67; H 0.83 1.03 -1.12; H 1.64 0.47 0.41; H -1.03 0.73 -1.23; C -1.23 -1.52 2.89; H -1.20 -1.76 3.97; H -2.18 -1.03 2.66; H -1.18 -2.47 2.33; S 0.17 -0.46 2.49; H -0.53 1.02 2.96"}], "lowest_complexes_found": [{"what": "the reactants' complex", "enthalpy_over_the_free_reactants_at_298_K_kJ_mol": {"ωB97M-V": -16.1, "PW6B95-D3(BJ)": -18.5, "PBE0-D3(BJ)": -17.7, "r²SCAN-D4": -14.6, "range": "3.9 kJ/mol, 23% of their mean size", "signs": "agree"}, "entropy_at_298_K_J_mol_K": -139.2, "parting": ["Ta–C 2.38 Å, order 0.42; summed over that group's 5 donor atoms, 2.03", "H–S 1.35 Å, order 0.93"], "forming": ["Ta–S 4.33 Å, order 0.03", "H–C 2.91 Å, order 0.00"], "charge_on_the_first_reactants_atoms_e": 0.0}]}], "rates": {"°C": [100, 200, 300, 400], "log10_rate_constant_cm3_per_molecule_and_s": {"ωB97M-V": [-39.2, -33.9, -30.4, -28.0], "PW6B95-D3(BJ)": [-37.8, -32.9, -29.6, -27.2], "PBE0-D3(BJ)": [-35.5, -31.0, -28.0, -25.9], "r²SCAN-D4": [-34.5, -30.2, -27.3, -25.3], "range": [4.7, 3.7, 3.1, 2.7]}, "ωB97M-V_log10_chance_per_collision": [-29.7, -24.5, -21.1, -18.6], "ωB97M-V_limited_at_300_°C_by": "a saddle", "ωB97M-V_tunnelling_factor_at_the_highest_saddle": [1.7, 1.4, 1.2, 1.2]}, "doubts": ["Some of these results are doubtful; see the notes after them."], "notes_on_the_results": {"doubts": ["On the potential the singlet saddle's descent towards the reactants stops in a strained form, about 116 kJ/mol over them. The way between the two wasn't sought, so the barrier may be higher."]}, "run_times": ["search over shapes, conformers and spins, with the learned potential OrbMol-v2, 4 runs (6 to 24 atoms): 18 to 188 s each on 4 vCPUs (AMD EPYC).", "ωB97X-D3(BJ) relaxations and vibrations, and single points in four functionals, in PySCF, 2 runs (19 to 24 atoms): 1,832 to 2,384 s each on 8 vCPUs (AMD EPYC, Intel Xeon).", "ωB97X-D3(BJ) relaxations and vibrations, and single points in four functionals, in PySCF, 2 runs (6 to 11 atoms): 39 to 154 s each on 4 vCPUs (AMD EPYC).", "search for a reaction's path, with the learned potential OrbMol-v2, 2 runs (30 atoms): 1,142 to 1,174 s each on 16 vCPUs (Intel Xeon).", "ωB97X-D3(BJ) saddle search and vibrations, and single points in four functionals, in PySCF (30 atoms): 2,460 s on 16 vCPUs (AMD EPYC).", "ωB97X-D3(BJ) relaxation of a complex, its vibrations, and single points in four functionals, in PySCF (30 atoms): 5,548 s on 16 vCPUs (Intel Xeon)."]}